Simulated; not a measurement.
{"film": "amorphous InGaZnO₄ (cooled at 270 K/ps)", "defect": "a doubly ionised oxygen vacancy", "series": "Oxygen vacancies in whole cells of amorphous In–Ga–Zn oxides, from film to film", "method": "Plane-wave PAW DFT in our DFT code, at the one k-point (¼, ¼, ¼) and at the film's own fixed lattice. r²SCAN found the structures, with the middle of a smooth cutoff at 330 eV in the searches and then at 540 eV. HSE06, DD-PBE0 and HISS are single points at those structures, at 510 eV. DD-PBE0 has 1/ε∞ = 0.279 of exact exchange, by the film's calculated ε∞, and HISS is a double range-separated hybrid. An even number of electrons was relaxed without spin, and then tested for a lower magnetic state in r²SCAN, but not in the hybrids. \"HSE06, relaxed\" has each structure converged again in HSE06. The search alone was at the k-point (½, ½, ½). A site is named by the metals about its O in the perfect film. A vacancy's site is the O's place that is left over when all O are matched to those by the least movement. The vacancy was relaxed at every O, and again with each near O halfway into it. Further starts came from a learned potential, which relaxed nine hard shakes at every O, and annealed the 16 lowest sites for 16 ps at up to 900 K. The neutral vacancy was relaxed at every O and about the lowest ionised forms, with metals drawn together, but had no anneal of its own, which may raise the level. A neutral form counts only if it keeps its electrons, though one that gives them to the conduction band may lie lower. A minimum or a hop wasn't kept if its atoms that move over 0.5 Å (16 or more, for a neutral form) form a chain across the cell, and so join their own images. A glass can relax for good when it's disturbed. So at low or limiting minima the defect was undone and the film relaxed, and any gain of over 0.05 eV was added back there, and at each minimum that is nearer to that film than to the first. That test can miss a gain, so a low site may still owe some of its depth to one. It can also find a gain that a form hadn't taken, which puts that form too high. A vacancy's O was put back in its own place and in other holes, 24 of them for the lowest sites. Hops between those minima were then tried in rounds, the likeliest to carry the flow first, by nudged elastic bands, and each saddle was converged and relaxed down both sides. It gets the lesser of their gains, and lies no lower than either. A converged elastic band also joins its own ends, at its top, and a low one that failed to was run longer, with twice the images. A band can step over a narrow saddle or a gain, or pass through a minimum or a hop that spans the cell, and so may join its ends too low. A minimum's chain across the cell was counted from the first film. But once the search had ended, up to two refused minima of charge +2 were tested further, if they lay over 0.05 eV under the lowest and had no chain as counted from a film that had relaxed for good. Each was kept if it stayed that low after more tests for a gain, and also after allowing for its change against plain vacancies in a cell four times as large. A gain that those tests found was also added back at any kept minimum that is nearer to its film than to every earlier one. The long-range barrier is the top of the lowest way that was found from a site to its own periodic image, over the cell's lowest site, without the zero-point energy. The diffusivity D is that of one defect in equilibrium on the whole periodic network, as the mean of three axes. The search aims at the lowest way in any direction, so D is often that of one channel, which repeats from cell to cell. Rates are from harmonic transition-state theory with quantum modes and no thermal expansion, times Skodje and Truhlar's tunnelling factor for a parabolic barrier. A prefactor is one saddle's rate divided by exp(−barrier/kT), so it includes the zero-point energy, which the barrier leaves out. Every method's rate has r²SCAN's prefactor, in which any other mode within 15 cm⁻¹ of zero counts as 15. The modes are the whole cell's, at the search's settings. A site's share of the time includes its vibrations' free energy, and a rate from the lowest site counts only for that site's share. Only the sites and saddles that matter most were converged at 540 eV, and have their own hybrids and modes. The rest keep the search's energies, moved as those moved on average, though a hybrid can reorder them by a few tenths of an eV. A linear fit of ours, of the hybrids' energies to interatomic distances, then picked any further minima of charge +2 that a hybrid might put under the lowest, and up to three of those were converged too. One was passed over if it lay in another relaxed film, or if its own or a neighbour's undoing showed a gain in r²SCAN, or by that fit one of over half its depth in a hybrid. No value is the fit's. It also picked saddles to converge, where their assumed heights made a hybrid's way across seem too low or too high. A step's free energy is never taken as lower than that of either end. Where unconverged minima more than halved D in that way, the weightiest were converged too. A missed hop would make D too low, and a missed deeper site too high. A real film also has rarer and deeper sites than one cell, and other defects that trap, so fewer defects should move more slowly there. A formation energy has the Fermi level at the same method's conduction edge, with the atoms at rest, counts O from ½O₂ and H from ½H₂, and has Kumagai and Oba's correction for a charge's images, as the mean over the cell's converged structures at that charge. The level is the Fermi level at which the lowest forms that were found at the two charges tie, wherever they lie in the cell. It's counted from that edge, so one in the gap is negative. D is the vacancy's, as the net flow of O that it carries, and not a tracer's. D at the edge is for the Fermi level at the conduction edge, if the ionised vacancy freely becomes the cell's lowest neutral one, which is assumed not to move. That one's hops would raise it, and a lower neutral form would lower it. It leaves out the charge +1, and the change in vibrations between those two. In, Ga and Zn count as bonded to O within 2.65, 2.35 and 2.5 Å, and to H within 2.45, 2.2 and 2.25. A bond to O is broken or made if it passes that by 0.15 Å on both sides.", "film's_making": "The film is modelled by 8 cubic, periodic and stoichiometric cells of 168 atoms, with no surface and no hydrogen of their own. A learned potential cooled each from a melt, at 270 K/ps from 1,900 to 700 K, at no pressure. r²SCAN relaxed the cells to zero pressure, though a cube keeps a shear stress of about 1 GPa, and aged them: it put a vacancy (neutral, and +2) or a proton at each O, or a hydride beside each metal atom, relaxed, undid that and relaxed again, and kept any form that was over 0.04 eV lower with no O–O or metal–metal bond. A wider search can still find lower ones. A sputtered or ALD film isn't made so, and its structure may differ.", "known_errors": "An ionised vacancy's change fills much of so small a cell, so one cell's figures are rough. In six cells of different compositions, r²SCAN's search went on with more starts at every O, about 65% more hops and a longer anneal at 1,000 K. That found a lower way across in three, by 0.10 to 0.32 eV, and moved the barrier by 0.13 eV (root mean square; 9%) and D at 300 °C by 0.9 of a decade. In 12 cells the lowest site and the two weightiest saddles were converged again in a cell eight times as large, in r²SCAN at the lower cutoff and with no new search. The heights of 19 saddles moved by 0.27 eV (root mean square; 19% of the mean barrier), and by up to 0.8, while 5 didn't converge. None of those cells was of lowered density. A minimum that is nearer to several relaxed films than to the first takes the greatest of their gains, which may be too much. At the search's own sites every method takes r²SCAN's gain, which the lowest has in about a third of the cells. Some of a site's depth in a hybrid may be a gain of the film's that r²SCAN lacks. The remaining tests were of single hops in such films. At the full cutoff and with opposite finite differences, 12 hops' r²SCAN prefactors moved by 0.08 of a decade (root mean square; 20%), but the harmonic approximation itself wasn't tested. At the same structures, 31 r²SCAN barriers differed in VASP by 0.05 eV (root mean square; 6%). Against the RPA at the same structures, 36 barriers of defects with H were on average 12% lower in r²SCAN, and 7 to 8% in HSE06 and DD-PBE0, while HISS's scattered by 12%. For 24 of bare vacancies, the root mean square difference was 5% in HSE06 and DD-PBE0, 10% in r²SCAN and 14% in HISS.", "lab_check": "We found no measured barrier or rate that is known to be this defect's, so these values are unchecked. Models of films' anneals and transistors' drift that were built on like calculations have missed their tests against measurements.", "cell": {"name": "cell 3", "atoms": "In24 Ga24 Zn24 O96", "side_Å": 13.01, "film's_density_g/cm³": 5.75, "defects_per_cm³": "5e+20"}, "search": "723 relaxations and 630 tried hops gave 579 minima and 307 saddles that were kept. Of those, 5 sites and 12 tops were converged at 540 eV and kept, which in r²SCAN at 300 °C have 95% of the defect's time and 79% of the resistance. The main ones are given.", "lowest_sites": [{"site": "O 141 (InGaZn2)", "film's_change": {"furthest_move": "Zn by 3.61 Å", "move_over_0.5_Å": "2 Zn, 12 O, 2 Ga and 2 In", "bonds_broken": "3 In–O, 2 Ga–O and 4 Zn–O", "bonds_made": "2 In–O, 2 Ga–O and 7 Zn–O"}, "over_the_lowest_eV": {"r²SCAN": 0.0, "HSE06": 0.04, "DD-PBE0": 0.08, "HISS": 0.29, "HSE06, relaxed": 0.03}, "share_of_the_defect's_time_in_r²SCAN": {"100 °C": "84%", "400 °C": "54%"}}, {"site": "O 141 (InGaZn2)", "film's_change": {"furthest_move": "Zn by 3.63 Å", "move_over_0.5_Å": "2 Zn, 12 O, 2 Ga and 2 In", "bonds_broken": "3 In–O, 2 Ga–O and 3 Zn–O", "bonds_made": "3 In–O, 2 Ga–O and 6 Zn–O"}, "over_the_lowest_eV": {"r²SCAN": 0.06, "HSE06": 0.1, "DD-PBE0": 0.14, "HISS": 0.37, "HSE06, relaxed": 0.1}, "share_of_the_defect's_time_in_r²SCAN": {"100 °C": "13%", "400 °C": "18%"}}, {"site": "O 143 (In2GaZn)", "film's_change": {"furthest_move": "O by 1.28 Å", "move_over_0.5_Å": "5 O and 2 Zn", "bonds_broken": "2 In–O, 2 Ga–O and 3 Zn–O", "bonds_made": "2 In–O and 3 Zn–O"}, "over_the_lowest_eV": {"r²SCAN": 0.09, "HSE06": 0.0, "DD-PBE0": 0.0, "HISS": 0.0, "HSE06, relaxed": 0.0}, "share_of_the_defect's_time_in_r²SCAN": {"100 °C": "0%", "400 °C": "0%"}}], "lowest_way_across_in_r²SCAN": {"steps": 18, "sites": "O 154 (Ga2Zn), O 139 (In3Ga), O 118 (InGaZn), O 89 (In2Ga2), O 106 (Ga3), O 143 (In2GaZn), O 164 (In3Zn), O 108 (In2Zn), O 154 (Ga2Zn)"}, "limiting_steps": [{"step": "O moves into the vacancy", "top": "a saddle", "sites": ["In2Zn", "Ga2Zn"], "O_moves_Å": 1.91, "film's_change": {"furthest_move": "O by 1.91 Å", "move_over_0.5_Å": "2 O and 1 In", "bonds_broken": "2 In–O, 1 Ga–O and 1 Zn–O", "bonds_made": "2 In–O and 1 Zn–O"}, "moving_O's_metals": "Ga at 1.77 Å (4 O), Zn at 1.88 Å (4 O)", "atoms_within_3.5_Å_of_the_moving_O_xyz": "O 0.00 0.00 0.00; Ga 1.47 0.97 -0.19; Zn -0.04 -1.45 -1.20; O 1.17 1.86 -1.83; O 1.51 2.23 1.19; O -1.86 -2.12 -0.90; O 2.20 -2.16 -0.92; In -0.85 2.27 -2.18; O 0.03 -1.15 -3.08; O 3.25 0.47 -0.14; Zn -0.28 3.01 1.48; Ga 1.76 -2.79 0.72; O 0.03 -3.22 1.03", "imaginary_wavenumber_cm⁻¹": 83, "over_the_lowest_site_eV": {"r²SCAN": 1.36, "HSE06": 1.38, "DD-PBE0": 1.39, "HISS": 1.49, "HSE06, relaxed": 1.37}, "prefactor_from_r²SCAN's_lowest_site_THz": {"100 °C": 0.94, "200 °C": 1.3, "300 °C": 1.5, "400 °C": 1.6}, "share_of_the_network's_resistance_in_r²SCAN": {"100 °C": "32%", "400 °C": "23%"}}, {"step": "O moves into the vacancy", "top": "a saddle", "sites": ["In2Zn", "Ga2Zn"], "O_moves_Å": 1.92, "film's_change": {"furthest_move": "O by 1.92 Å", "move_over_0.5_Å": "2 O and 1 In", "bonds_broken": "2 In–O, 1 Ga–O and 1 Zn–O", "bonds_made": "2 In–O and 1 Zn–O"}, "moving_O's_metals": "Ga at 1.77 Å (4 O), Zn at 1.87 Å (4 O)", "atoms_within_3.5_Å_of_the_moving_O_xyz": "O 0.00 0.00 0.00; Ga 1.43 1.02 -0.19; Zn -0.07 -1.39 -1.25; O 1.13 1.90 -1.85; O -1.89 -2.08 -0.93; O 1.50 2.27 1.20; O 2.17 -2.12 -0.96; O 3.22 0.52 -0.18; Ga 1.72 -2.74 0.69; O -0.04 -1.10 -3.13; O 0.00 -3.19 1.01; In -0.88 2.33 -2.25; Zn -0.29 3.05 1.46", "imaginary_wavenumber_cm⁻¹": 81, "over_the_lowest_site_eV": {"r²SCAN": 1.35, "HSE06": 1.35, "DD-PBE0": 1.35, "HISS": 1.42, "HSE06, relaxed": 1.33}, "prefactor_from_r²SCAN's_lowest_site_THz": {"100 °C": 0.53, "200 °C": 0.75, "300 °C": 0.91, "400 °C": 1.0}, "share_of_the_network's_resistance_in_r²SCAN": {"100 °C": "23%", "400 °C": "17%"}, "sets_the_barrier_in": ["r²SCAN", "HSE06", "DD-PBE0", "HSE06, relaxed"]}, {"step": "the film rearranges about the defect", "top": "a saddle", "sites": ["In2Zn"], "O_moves_Å": 1.01, "film's_change": {"furthest_move": "O by 1.01 Å", "move_over_0.5_Å": "1 O and 1 In", "bonds_broken": "3 In–O", "bonds_made": "2 In–O"}, "moving_O's_metals": "Zn at 2.00 Å (4 O), In at 2.13 Å (5 O), In at 2.30 Å (5 O)", "atoms_within_3.5_Å_of_the_moving_O_xyz": "O 0.00 0.00 0.00; Zn 0.11 1.46 1.36; In 2.07 0.13 -0.49; In -2.25 -0.45 -0.11; O 2.08 1.30 1.42; O -1.74 -1.62 1.69; In -0.11 2.47 -1.80; O -2.05 -1.07 -2.03; In -0.37 -2.95 0.83; O 1.88 2.09 -1.32; O -2.04 1.84 -1.48; O 1.98 -0.73 -2.45; O -0.76 1.15 3.05; O -1.04 3.11 1.06", "imaginary_wavenumber_cm⁻¹": 66, "over_the_lowest_site_eV": {"r²SCAN": 1.29, "HSE06": 1.29, "DD-PBE0": 1.31, "HISS": 1.42, "HSE06, relaxed": 1.29}, "prefactor_from_r²SCAN's_lowest_site_THz": {"100 °C": 0.35, "200 °C": 0.48, "300 °C": 0.57, "400 °C": 0.63}, "share_of_the_network's_resistance_in_r²SCAN": {"100 °C": "18%", "400 °C": "12%"}}, {"step": "the film rearranges about the defect", "top": "a saddle", "sites": ["InZn2", "In2Ga"], "O_moves_Å": 1.43, "film's_change": {"furthest_move": "O by 1.43 Å", "move_over_0.5_Å": "6 O, 1 Ga, 1 Zn and 1 In", "bonds_broken": "2 In–O and 1 Ga–O", "bonds_made": "2 In–O and 3 Ga–O"}, "moving_O's_metals": "Ga at 1.88 Å (4 O), Zn at 1.92 Å (3 O), In at 2.22 Å (6 O)", "atoms_within_3.5_Å_of_the_moving_O_xyz": "O 0.00 0.00 0.00; Ga -0.73 -1.10 -1.34; Zn 1.67 0.94 -0.03; In -1.47 -0.69 1.52; O -2.40 -1.24 -0.54; O 0.03 -1.97 2.13; O 0.03 -2.78 -1.08; O 2.14 0.86 -1.91; O -0.80 2.85 0.61; Ga -1.70 2.50 -0.92; O -0.49 2.22 -2.23; O -0.30 -0.84 -3.11; In 1.23 -2.94 0.75; O -1.40 0.98 2.95", "imaginary_wavenumber_cm⁻¹": 60, "over_the_lowest_site_eV": {"r²SCAN": 1.12, "HSE06": 1.17, "DD-PBE0": 1.22, "HISS": 1.45, "HSE06, relaxed": 1.15}, "prefactor_from_r²SCAN's_lowest_site_THz": {"100 °C": 2.5, "200 °C": 2.5, "300 °C": 2.6, "400 °C": 2.6}, "share_of_the_network's_resistance_in_r²SCAN": {"100 °C": "0%", "400 °C": "1%"}, "sets_the_barrier_in": ["HISS"]}], "long-range_barrier_eV": {"r²SCAN": 1.35, "HSE06": 1.35, "DD-PBE0": 1.35, "HISS": 1.45, "HSE06, relaxed": 1.33}, "that_barrier_plus_the_lowest_site's_formation_energy_eV": {"r²SCAN": 3.45, "HSE06": 3.66, "DD-PBE0": 4.52, "HISS": 4.67, "HSE06, relaxed": 3.71}, "plainly_relaxed_vacancies_over_the_lowest_site_in_r²SCAN_eV": {"least": 0.17, "median": 1.48}, "level_(+2/0)_between_the_lowest_forms,_from_the_conduction_edge_eV": {"r²SCAN": 0.07, "HSE06": -0.15, "DD-PBE0": -0.56, "HISS": -0.45, "HSE06, relaxed": -0.18}, "diffusivity": {"100 °C": {"log10_of_D_in_cm²/s": {"r²SCAN": -20.4, "HSE06": -19.9, "DD-PBE0": -19.5, "HISS": -19.9, "HSE06, relaxed": -19.8}, "range_in_decades": 0.9, "log10_of_D_at_the_edge": {"r²SCAN": -20.4, "HSE06": -22.5, "DD-PBE0": -33.9, "HISS": -32.1, "HSE06, relaxed": -23.2}}, "200 °C": {"log10_of_D_in_cm²/s": {"r²SCAN": -16.5, "HSE06": -16.1, "DD-PBE0": -15.8, "HISS": -15.9, "HSE06, relaxed": -16.0}, "range_in_decades": 0.7, "log10_of_D_at_the_edge": {"r²SCAN": -16.5, "HSE06": -17.9, "DD-PBE0": -26.8, "HISS": -25.4, "HSE06, relaxed": -18.4}}, "300 °C": {"log10_of_D_in_cm²/s": {"r²SCAN": -13.9, "HSE06": -13.6, "DD-PBE0": -13.4, "HISS": -13.3, "HSE06, relaxed": -13.5}, "range_in_decades": 0.7}, "400 °C": {"log10_of_D_in_cm²/s": {"r²SCAN": -12.2, "HSE06": -11.9, "DD-PBE0": -11.7, "HISS": -11.5, "HSE06, relaxed": -11.8}, "range_in_decades": 0.7, "log10_of_D_at_the_edge": {"r²SCAN": -12.2, "HSE06": -12.7, "DD-PBE0": -18.9, "HISS": -18.0, "HSE06, relaxed": -13.0}}}, "Arrhenius_fit_of_D": {"activation_energy_eV": {"r²SCAN": 1.36, "HSE06": 1.33, "DD-PBE0": 1.3, "HISS": 1.41, "HSE06, relaxed": 1.33}, "log10_of_D0_in_cm²/s": {"r²SCAN": -1.9, "HSE06": -1.9, "DD-PBE0": -2.0, "HISS": -0.9, "HSE06, relaxed": -1.9}}, "notes": ["The defect was undone at 59 minima of charge +2, and gains of up to 0.54 eV were added back at 54 of all 579. Without that, r²SCAN's barrier in the search would be 1.68 eV and not 1.36."], "run_times": ["rough r²SCAN relaxations of a search, in our DFT code, 230 runs (168 atoms): 35 to 887 s each on 4 vCPUs (AMD EPYC, Intel Xeon).", "rough r²SCAN searches for saddles, from guesses or nudged elastic bands, with their descents, in our DFT code, 210 runs (167 atoms): 902 to 4,910 s each on 4 vCPUs (AMD EPYC, Intel Xeon).", "r²SCAN relaxation and single point, in our DFT code, 5 runs (167 atoms): 11 to 17 s each on one H200.", "single points in HSE06, DD-PBE0, HISS, with the search for lower states, in our DFT code, 16 runs (167 atoms): 36 to 50 s each on one H200.", "HSE06 relaxation and single point, in our DFT code, 5 runs (167 atoms): 20 to 23 s each on one H200.", "the whole cell's rough r²SCAN force constants, by finite differences, in our DFT code, 16 runs (167 atoms): 116 to 138 s each on one H200.", "r²SCAN saddle search and single point, in our DFT code, 11 runs (167 atoms): 12 to 26 s each on one H200.", "HSE06 saddle search and single point, in our DFT code, 11 runs (167 atoms): 26 to 45 s each on one H200.", "the molecule O₂ in each method, in our DFT code (2 atoms): 69 s on one H200.", "r²SCAN saddle search and single point, in our DFT code (167 atoms): 451 s on 8 vCPUs (Intel Xeon).", "single points in HSE06, DD-PBE0, HISS, with the search for lower states, in our DFT code (167 atoms): 44 s on one H100.", "HSE06 saddle search and single point, in our DFT code (167 atoms): 61 s on one H100.", "the whole cell's rough r²SCAN force constants, by finite differences, in our DFT code (167 atoms): 126 s on one H100."]}